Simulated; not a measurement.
{"series": "Wet etching by HF₂⁻, with 3 further water molecules: SiF–OSi(OH)₃, with F or OSi(OH)₃ on the centre", "what_changes": "the number of OSi(OH)₃ groups on the centre", "about": "These values are gathered from the members' own records, and the series may have further members that aren't given here. A pair of members is compared in the methods that have both. The methods disagree on it if two put it in opposite orders, each by more than any stated margin, and it's otherwise too close to tell if one is within that margin. Signs are counted likewise. A percentage is null where the mean size is within the margin. Agreement between methods doesn't show that they're right.", "quantities": [{"quantity": "the free-energy barrier at 25 °C, in kJ/mol, as the largest rise from the separate reactants, their complex or an intermediate", "methods_and_checks": ["Each cluster is a free molecule, whose name gives the bond that breaks after a dash, or as atoms 1 and 2 of its SMILES, and one step's rate isn't a film's etch rate. The functionals' values are def2-TZVPD single points by PySCF 2.15.1, in SMD water unless another continuum is named, on B3LYP-D4's structures, which a learned potential proposed, and with B3LYP-D4's vibrations. Any CCSD(T) is Psi4 1.11's DLPNO, with MP2's correction to the basis limit and ωB97M-V's solvation. The separate reactants are the cluster alone, and the etchant with its waters, each at 1 mol/L but for water, which is pure. Every method's barrier is along the path whose top is the lowest found by ωB97M-V, though it may start from a minimum beside that path, and every method's highest free energy is on that same path, which needn't be the lowest by the other methods. These calculations missed their check against measurements. ωB97M-V's barriers are 13 kJ/mol (17%) off on average for molecules in water, and order 49 of 53 clearly different pairs rightly, but its differences are about as far off as the measured ones are large. Against films' etch rates it's 27 kJ/mol (30%) off for Si, Ge and their compounds, and 44 (54%) too low for metals' oxides. It orders only 24 of 35 clear pairs of films rightly, and wrongly makes nitride faster than silica in dilute HF, and Ge slower than Si in H₂O₂."], "members": [{"member": "SiF₃–OSi(OH)₃", "note": "Associative. Its record lists a doubt.", "ωB97M-V": 23.6, "PBE0-D3(BJ)": 33.5, "r²SCAN-D4": 28.2, "LC-ωPBE-D3(BJ)": 30.2, "CCSD(T)": 27.4, "ωB97M-V in C-PCM": 24.0}, {"member": "Si(OSi(OH)₃)F₂–OSi(OH)₃", "note": "Associative.", "ωB97M-V": 28.0, "r²SCAN-D4": 24.8, "LC-ωPBE-D3(BJ)": 32.4, "ωB97M-V in C-PCM": 30.8}, {"member": "Si(OSi(OH)₃)₂F–OSi(OH)₃", "note": "Associative.", "ωB97M-V": 52.1, "PBE0-D3(BJ)": 56.8, "r²SCAN-D4": 48.8, "LC-ωPBE-D3(BJ)": 52.9, "ωB97M-V in C-PCM": 58.0}]}, {"quantity": "the path's highest free energy above the separate reactants at 25 °C, in kJ/mol", "methods_and_checks": ["Each cluster is a free molecule, whose name gives the bond that breaks after a dash, or as atoms 1 and 2 of its SMILES, and one step's rate isn't a film's etch rate. The functionals' values are def2-TZVPD single points by PySCF 2.15.1, in SMD water unless another continuum is named, on B3LYP-D4's structures, which a learned potential proposed, and with B3LYP-D4's vibrations. Any CCSD(T) is Psi4 1.11's DLPNO, with MP2's correction to the basis limit and ωB97M-V's solvation. The separate reactants are the cluster alone, and the etchant with its waters, each at 1 mol/L but for water, which is pure. Every method's barrier is along the path whose top is the lowest found by ωB97M-V, though it may start from a minimum beside that path, and every method's highest free energy is on that same path, which needn't be the lowest by the other methods. These calculations missed their check against measurements. ωB97M-V's barriers are 13 kJ/mol (17%) off on average for molecules in water, and order 49 of 53 clearly different pairs rightly, but its differences are about as far off as the measured ones are large. Against films' etch rates it's 27 kJ/mol (30%) off for Si, Ge and their compounds, and 44 (54%) too low for metals' oxides. It orders only 24 of 35 clear pairs of films rightly, and wrongly makes nitride faster than silica in dilute HF, and Ge slower than Si in H₂O₂."], "members": [{"member": "SiF₃–OSi(OH)₃", "ωB97M-V": 16.5, "PBE0-D3(BJ)": 17.1, "r²SCAN-D4": 6.7, "LC-ωPBE-D3(BJ)": 25.2, "CCSD(T)": 26.6, "ωB97M-V in C-PCM": 10.7}, {"member": "Si(OSi(OH)₃)F₂–OSi(OH)₃", "ωB97M-V": 28.0, "r²SCAN-D4": 10.0, "LC-ωPBE-D3(BJ)": 32.4, "ωB97M-V in C-PCM": 27.3}, {"member": "Si(OSi(OH)₃)₂F–OSi(OH)₃", "ωB97M-V": 48.9, "PBE0-D3(BJ)": 43.1, "r²SCAN-D4": 29.7, "LC-ωPBE-D3(BJ)": 52.9, "ωB97M-V in C-PCM": 49.1}]}]}